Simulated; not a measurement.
{"formula": "TiTe2", "space_group": "R-3m", "property": "orbital make-up of the electronic states", "method": {"name": "r²SCAN+rVV10, with Löwdin's projections of the states", "program": "our DFT code", "known_error": "In our tests on 61 crystals, our DFT code and VASP agreed within 0.05 eV on a centre and 1 point on a share nine times in ten, but another choice of orbitals often changes a share by 10 to 60% of itself, and typically moves a centre by 0.1 eV, or by 0.3 for an early metal's d and 0.7 for a metal's p."}, "notes": ["Our DFT code projects the states on free atoms' orbitals, made orthogonal by Löwdin's method, and our own script averages over energy, so counts and shares are approximate.", "A shell's centre is the mean energy of the middle 80% of its filled states, over all its element's atoms, and its marks are the means around their 10% and 90% points. Its count includes its share of the bonds, so a formally empty shell has one too.", "Energies are from the Fermi level, and states are counted down to −17 eV. A shell may have gaps between its marks, so its centre is a mean and needn't be a level. Weight in a distant band can pull a mark far out, and the centre too.", "Densities of states are of both spins, and are converged to about 5%, except beside narrow peaks and in dips. Those at the Fermi level are averaged over about 0.1 eV, so beside a steep edge they take in its tail.", "The rest of the states lies in shells that aren't named, such as most elements' outer s, or in no orbital, as between the atoms. Most metals' empty p shells aren't projected on, so their neighbours' counts and shares take in part of that weight.", "These states are calculated without spin–orbit coupling, which would split Te 5p."], "caution": "The crystal's structure or ground state is in some doubt; see the notes after the results.", "values": {"filled_shells": {"Ti 3d": {"electrons_per_atom": 2.8, "centre_eV": -2.39, "lower_mark_eV": -5.7, "upper_mark_eV": -0.8}, "Te 5s": {"electrons_per_atom": 1.8, "centre_eV": -11.17, "lower_mark_eV": -12.0, "upper_mark_eV": -8.5}, "Te 5p": {"electrons_per_atom": 4.4, "centre_eV": -2.76, "lower_mark_eV": -4.5, "upper_mark_eV": -1.1}}, "states_at_the_fermi_level_per_eV_per_atom": 0.41, "mean_states_per_eV_per_atom_in_ranges_from_the_fermi_level": {"−1.5 to 0 eV": 0.46, "−0.3 to 0 eV": 0.23, "0 to 0.3 eV": 0.59, "0 to 1.5 eV": 1.18}, "shares_at_the_fermi_level_percent": {"Ti 3d": 77, "Te 5p": 18, "Te 5s": 1, "the rest": 4}, "states_at_the_fermi_level_per_eV_per_atom_of_its_element": {"Ti 3d": 0.95, "Te 5s": 0.007, "Te 5p": 0.11}}, "structure": {"cell": {"a": 3.765, "c": 22.284}, "sites": [["Ti", "3a", 0, 0, 0], ["Te", "6c", 0, 0, 0.4101]], "relaxed_in": "r²SCAN+rVV10", "starting_structure": "a guess, made by putting other elements into another crystal's structure, and relaxing or resizing it with learned potentials"}, "ground_state": {"method": "r²SCAN+rVV10", "program": "our DFT code", "energy_above_hull_meV_per_atom": 39, "magnetic_order": "none"}, "notes_on_the_results": {"notes": ["Within 1.5 eV of the Fermi level the density of states, per eV and atom and averaged over about 0.1 eV, is highest (2.99) at +1.20 eV. Within 1.5 eV of the Fermi level it is lowest (0.18) at −0.25 eV.", "The remaining notes are on the crystal's structure and ground state.", "The crystal's relaxation moved far from the starting structure.", "The crystal lies 39 meV per atom above another structure of this formula, in space group P-3m1."]}, "run_times": {"this_property": ["Our DFT code, r²SCAN+rVV10 single point with density of states (3 atoms, 11×11×11 k-mesh, 20×20×20 k-mesh for the density of states): 13 s on 16 vCPUs (AMD EPYC)."]}}